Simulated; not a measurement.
{"formula": "Eu3Ta2N6", "space_group": "I4/mmm", "property": "plasma frequency and Fermi velocity", "method": {"name": "r²SCAN", "program": "The DFT code and BoltzTraP2 26.3.1", "known_error": "In our tests on 28 metals, its plasma frequencies missed the measured ones by 13% in the median and were mostly too high, most of all in the magnets Fe and FeSn, at 1.7 and 2.6 times the measured."}, "notes": ["BoltzTraP2 interpolated the bands from 302 irreducible k-points. The sums over the Fermi surface are at 300 K, without spin–orbit coupling. The plasma frequency is Drude's, unscreened. All electrons are taken to have one mean free path λ, which isn't calculated. Correlations that make electrons heavier are left out.", "r²SCAN puts europium's filled 4f states too high, so the real crystal may be a semiconductor, with no Fermi surface.", "These are the figures of the magnetic order that is given, and can change much with that order.", "The remaining notes are on the crystal's structure and ground state.", "r²SCAN can make the volume of a compound of divalent Eu 5% too small.", "r²SCAN can choose the wrong magnetic order in a metal."], "caution": "The crystal's structure or ground state is in some doubt; see the notes after the results.", "structure": {"cell": {"a": 3.99, "c": 20.049}, "sites": [["Eu", "2a", 0, 0, 0], ["Eu", "4e", 0, 0, 0.1835], ["Ta", "4e", 0, 0, 0.3986], ["N", "4e", 0, 0, 0.3038], ["N", "8g", 0, 0.5, 0.0799]], "relaxed_in": "r²SCAN", "starting_structure": "a guess, made by putting other elements into another crystal's structure, and relaxing or resizing it with learned potentials"}, "values": {"plasma_frequency_eV": 1.34, "rms_fermi_velocity_1e5_m_per_s": 1.23, "resistivity_times_mean_free_path_1e-16_ohm_m2": 36.0, "lowest_plasma_frequency_eV": 0.57, "highest_plasma_frequency_eV": 1.59, "resistivity_times_mean_free_path_along_best_axis_1e-16_ohm_m2": 25.8, "resistivity_times_mean_free_path_along_worst_axis_1e-16_ohm_m2": 169, "spin_polarisation_of_current_percent": 100}, "ground_state": {"method": "r²SCAN", "program": "dft", "energy_above_hull_meV_per_atom": 0, "magnetic_order": "ferromagnetic"}, "notes_on_the_results": {"notes": ["The plasma frequency is 1.59 eV in the ab plane and 0.57 along c, with a root mean square of 1.34.", "The resistivity times λ is 25.8 × 10⁻¹⁶ Ω m² in the ab plane and 169 along c, with a harmonic mean of 36.0.", "The mean plasma frequency is 1.34 eV for the majority spin and 0.02 eV for the minority spin, which add in squares. In these sums the two spins have 0.66 and 0.00 states per eV and atom. With one relaxation time, the current's spin polarisation is 100%, in favour of the majority spin.", "The remaining notes are on the crystal's structure and ground state.", "Its Eu has a moment of about 6 μB, which marks it as trivalent, or nearly so. The real trivalent ion has no moment in its ground state, since its orbital moment, which is left out here, cancels its spin. r²SCAN also puts its one empty majority-spin 4f level at or just above the Fermi level, which closes any real gap or makes it far too narrow.", "r²SCAN puts europium's filled 4f states too high, which often closes a gap, and then makes its magnetic order unreliable. In that functional the crystal's electrons nearly fill whole bands, so the real one may well be a semiconductor.", "Spin–orbit coupling takes the ground state's density of states at the Fermi level from 0.71 to 0.87 per eV per atom. So large a change may come from a sharp peak, and is then unreliable."]}, "run_times": {"this_property": ["r²SCAN single point with band energies, 5 runs (11 atoms, 1,152 k-points, spin-polarised): from 24 s (bands at 157 k-points) to 51 s (bands at 320 k-points) on 16 vCPUs (Intel Xeon), summing to 2.8 min.", "BoltzTraP2, band interpolation and Boltzmann transport, 3 runs (11 atoms, 16 bands): from 7 s (60 irreducible k-points) to 9 s (302 irreducible k-points) on 4 vCPUs (AMD EPYC), summing to 23 s.", "Together these used 46 vCPU-minutes."]}}